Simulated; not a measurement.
{"formula": "Ti6C5F", "space_group": "C2/m", "property": "Bader charges", "method": {"name": "r²SCAN, with Bader's analysis of the density", "program": "our DFT code", "known_error": "In our tests on over 100 crystals, our DFT code's and VASP's mean charges of an element differed by 0.01 e in the median, and by about 0.3 e at most, in perchlorates, where our DFT code's match a calculation with all the electrons."}, "notes": ["A Bader charge is not an oxidation state: in a salt it's usually smaller, and in an alloy it also counts how the atoms share the space.", "Our own script averages the atoms' charges, and gives any maximum of the density on a bond between two like atoms of a non-metal or metalloid to those atoms.", "Electrons between the atoms, as in an electride, count as an atom's unless the density has a maximum there."], "values": {"mean_charges_e": {"Ti": 1.76, "C": -1.93, "F": -0.89}, "mean_basin_volumes_Å3": {"Ti": 8.2, "C": 13.1, "F": 10.4}}, "structure": {"cell": {"a": 5.364, "b": 9.257, "c": 5.344, "beta": 109.83}, "sites": [["Ti", "4i", 0.231, 0, 0.7689], ["Ti", "8j", 0.2337, 0.1798, 0.242], ["C", "2a", 0, 0, 0], ["C", "4g", 0, 0.3356, 0], ["C", "4h", 0, 0.1672, 0.5], ["F", "2d", 0, 0.5, 0.5]], "relaxed_in": "r²SCAN", "starting_structure": "a guess, made by putting other elements into another crystal's structure, and relaxing or resizing it with learned potentials"}, "ground_state": {"method": "r²SCAN", "program": "our DFT code", "energy_above_hull_meV_per_atom": 11, "magnetic_order": "none"}, "run_times": {"this_property": ["Our DFT code, r²SCAN single point with Bader charges (12 atoms, 9×9×9 k-mesh): 14 s on 16 vCPUs (AMD EPYC)."]}}